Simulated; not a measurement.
{"material": "amorphous Al₆₆Si₂₃Ta₁₁ oxide", "family": "silicate, aluminate and oxynitride glasses", "design": {"Al": 66, "Mg": 0, "Sr": 0, "La": 0, "Y": 0, "Sc": 0, "Ta": 11, "Ti": 0, "nitrogen": 0}, "nominal_atomic_percent": {"Al": 24.22, "Si": 8.44, "Ta": 4.04, "O": 63.3}, "method": "One small cell of this glass, which a learned potential quenched from the melt. r²SCAN in the DFT code relaxed the atoms without spin, in a cell whose volume the potential had set, and HSE06 was run on the result. A gap lies between a cell's highest filled and lowest empty levels at Γ, so tail and defect states count. The formation energy is from the elements' crystals and O₂ and N₂ molecules, with no correction. The quench is many orders of magnitude faster than any real melt's, and the glass has no hydrogen or pores, so a deposited film may be denser or lighter. This composition may crystallise or unmix when it is really melted.", "check_against_measurements": "None of these values has been checked against measurements.", "atoms_in_the_cell": {"Al": 20, "O": 52, "Si": 6, "Ta": 4}, "shows_crystalline_order": false, "formation_energy_ev_per_atom": -3.038, "r2scan_gap_ev": 3.945, "hse06_gap_ev": 5.174, "relaxation": {"converged": true, "steps": 9, "energy_change_ev": -0.145, "largest_force_left_ev_per_angstrom": 0.016}, "structure_from_the_learned_potential": {"cubic_cell_side_angstrom": 10.183, "positions_angstrom": {"Al": [[8.476, 9.191, 8.173], [1.655, 1.147, 2.854], [2.071, 8.363, 4.14], [5.545, 1.184, 4.999], [5.169, 6.063, 9.54], [1.467, 6.152, 2.01], [3.682, 3.64, 2.554], [7.097, 4.152, 3.518], [1.839, 9.01, 0.825], [0.825, 7.036, 8.945], [9.075, 5.63, 1.179], [0.879, 6.411, 5.49], [2.787, 5.125, 7.286], [2.599, 2.063, 6.221], [8.486, 1.203, 3.383], [3.987, 6.848, 2.265], [5.311, 8.17, 4.294], [6.693, 6.868, 2.148], [4.61, 3.658, 8.292], [6.369, 10.155, 2.22]], "O": [[0.52, 6.364, 0.411], [9.093, 0.182, 4.687], [1.396, 6.149, 7.51], [5.411, 7.192, 5.838], [0.145, 4.834, 2.35], [5.356, 6.452, 3.448], [0.261, 9.112, 1.464], [1.238, 6.898, 3.668], [1.267, 8.354, 5.749], [6.636, 1.887, 6.137], [3.936, 9.069, 7.692], [5.222, 2.035, 8.436], [7.643, 8.064, 6.966], [8.464, 9.374, 9.855], [3.22, 5.633, 5.632], [8.143, 0.004, 2.011], [6.994, 5.07, 4.982], [8.487, 3.041, 3.756], [3.06, 5.276, 2.239], [3.931, 2.622, 1.133], [7.935, 5.34, 7.653], [2.567, 0.357, 1.54], [3.762, 5.276, 8.795], [9.681, 10.107, 7.339], [10.18, 1.696, 2.725], [7.745, 2.698, 8.383], [2.063, 0.552, 7.123], [1.755, 8.745, 9.18], [2.598, 7.566, 1.388], [5.286, 6.677, 0.997], [9.361, 6.583, 5.749], [5.173, 3.869, 3.582], [5.187, 0.271, 1.015], [3.195, 0.729, 9.43], [3.696, 8.179, 3.616], [1.646, 10.03, 3.981], [7.56, 5.282, 2.243], [8.337, 7.431, 1.451], [2.881, 3.343, 7.41], [6.066, 4.525, 9.323], [8.643, 4.593, 10.046], [6.549, 1.185, 3.491], [5.53, 9.596, 5.372], [5.745, 7.406, 8.617], [3.901, 1.727, 5.138], [5.227, 4.344, 6.793], [2.153, 2.862, 3.133], [0.748, 4.623, 5.094], [6.317, 8.532, 2.858], [9.437, 7.472, 8.316], [6.837, 0.007, 7.917], [0.96, 1.953, 5.396]], "Si": [[7.64, 4.265, 8.86], [3.856, 1.088, 0.695], [6.627, 1.677, 7.719], [2.708, 9.863, 8.327], [8.583, 6.698, 7.101], [8.892, 8.989, 1.135]], "Ta": [[5.7, 8.59, 7.189], [5.136, 5.267, 5.205], [0.423, 0.034, 5.743], [0.293, 3.486, 3.755]]}}, "structure_relaxed_by_dft": {"cubic_cell_side_angstrom": 10.183, "positions_angstrom": {"Al": [[8.493, 9.163, 8.161], [1.604, 1.136, 2.834], [2.073, 8.385, 4.139], [5.547, 1.178, 5.017], [5.181, 6.036, 9.535], [1.472, 6.168, 2.007], [3.669, 3.641, 2.55], [7.069, 4.175, 3.546], [1.842, 9.019, 0.816], [0.823, 7.027, 8.969], [9.062, 5.637, 1.184], [1.022, 6.381, 5.52], [2.778, 5.109, 7.315], [2.593, 2.058, 6.221], [8.49, 1.207, 3.397], [3.994, 6.868, 2.252], [5.293, 8.178, 4.291], [6.688, 6.88, 2.165], [4.597, 3.639, 8.308], [6.373, 10.162, 2.226]], "O": [[0.507, 6.377, 0.439], [9.086, 0.187, 4.707], [1.397, 6.125, 7.581], [5.342, 7.198, 5.838], [0.131, 4.847, 2.364], [5.341, 6.466, 3.442], [0.256, 9.113, 1.429], [1.268, 6.905, 3.654], [1.319, 8.35, 5.755], [6.644, 1.904, 6.131], [3.98, 9.098, 7.694], [5.244, 2.035, 8.418], [7.656, 8.023, 6.939], [8.419, 9.389, 9.844], [3.085, 5.695, 5.64], [8.139, 0.005, 2.011], [6.942, 5.093, 5.008], [8.474, 3.071, 3.757], [3.066, 5.284, 2.235], [3.947, 2.623, 1.128], [7.97, 5.326, 7.654], [2.555, 0.367, 1.531], [3.752, 5.233, 8.848], [9.702, 10.067, 7.338], [10.142, 1.688, 2.726], [7.77, 2.688, 8.378], [2.075, 0.541, 7.11], [1.773, 8.745, 9.177], [2.603, 7.569, 1.362], [5.299, 6.689, 0.981], [9.473, 6.558, 5.78], [5.158, 3.887, 3.585], [5.17, 0.251, 1.036], [3.208, 0.724, 9.429], [3.694, 8.225, 3.573], [1.61, 10.035, 3.969], [7.547, 5.291, 2.263], [8.328, 7.444, 1.442], [2.883, 3.329, 7.42], [6.086, 4.506, 9.295], [8.643, 4.594, 10.058], [6.544, 1.198, 3.489], [5.543, 9.589, 5.374], [5.736, 7.352, 8.565], [3.909, 1.727, 5.154], [5.125, 4.375, 6.783], [2.135, 2.847, 3.111], [0.77, 4.591, 5.075], [6.327, 8.545, 2.872], [9.434, 7.462, 8.348], [6.852, 0.002, 7.895], [0.952, 1.949, 5.392]], "Si": [[7.669, 4.253, 8.852], [3.853, 1.083, 0.694], [6.65, 1.682, 7.709], [2.72, 9.86, 8.308], [8.64, 6.68, 7.097], [8.878, 9.002, 1.114]], "Ta": [[5.732, 8.588, 7.187], [5.105, 5.285, 5.213], [0.422, 0.04, 5.739], [0.28, 3.494, 3.732]]}}, "run_times": ["a learned potential's quench at 7 K/ps in LAMMPS, 4 melts to a run, 4 runs (398 to 403 atoms): 2,978 to 4,838 s each on 4 vCPUs (AMD EPYC).", "a learned potential's quench of 6 small cells in LAMMPS (79 atoms): 306 s on 4 vCPUs (AMD EPYC).", "r²SCAN relaxation, 6 runs (79 to 82 atoms): 27 to 90 s each on 16 vCPUs (AMD EPYC, Intel Xeon).", "r²SCAN single point, 6 runs (79 to 82 atoms): 7 to 13 s each on 16 vCPUs (Intel Xeon).", "HSE06 single point, 6 runs (79 to 82 atoms): 23 to 41 s each on 16 vCPUs (Intel Xeon)."]}